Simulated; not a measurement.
{"film": "amorphous In–Ga–Zn oxide (In:Ga:Zn = 2:2:1)", "defect": "one F in place of an O", "series": "F atoms in place of O in amorphous In–Ga–Zn oxide (In:Ga:Zn = 2:2:1), from site to site", "method": "Plane-wave PAW DFT in our DFT code, at the one k-point (¼, ¼, ¼) and at the film's own fixed lattice. r²SCAN found the structures, with the middle of a smooth cutoff at 330 eV in the searches and then at 540 eV. HSE06, DD-PBE0 and HISS are single points at those structures, at 510 eV. DD-PBE0 has 1/ε∞ = 0.278 of exact exchange, by the film's calculated ε∞, and HISS is a double range-separated hybrid. An even number of electrons was relaxed without spin, and then tested for a lower magnetic state in r²SCAN, but not in the hybrids. \"HSE06, relaxed\" is no single point, but has each structure converged again in HSE06. At each charge DFT relaxed starting structures about the site. Where a first round of those gave a form of the wanted sort, with an even number of electrons, a learned potential proposed more. The lowest form of that sort was taken, which needn't be the lowest in the cell. Where hops were searched, it then settled, step by step, into any lower minimum that it reaches with its charge kept, either over less than 0.2 eV or, if that minimum is no hop away, by a way no higher than its lowest hop. The film wasn't annealed about it. At +1 it's the ion F⁻ at the chosen O's site, or within 2.5 Å of it. At −1, r²SCAN searched for a form that traps two further electrons on metals, of which one lies within 4.2 Å of that site or of the ion. Where there is none, or the level (+1/−1) lies over the conduction edge, it's a shallow donor as far as this search shows, and any such trap is at most metastable. Its starts had the ion at or beside its site, so that form and level are for an ion that has had no time to diffuse away. Parting into a neutral vacancy and a distant ion is often lower, and is estimated apart, where both were calculated. That adds the vacancy's formation energy to that of the added ion that is its cell's lowest in r²SCAN, with no interaction or barrier. Charge 0 wasn't searched, since all three traps of one electron that we tested gave it to the band in a larger cell. A hop moves the defect by over 1.5 Å, or changes which anions are bonded to each other. It keeps its charge all the way, and in r²SCAN has a barrier back of at least 0.15 eV. Ways on which the charge leaves for a band weren't aimed at, and don't count. A move of under 2.5 Å counts only if the ion both loses a metal and gains one. Changing places with an O was hardly searched. A hop may only cross the void that it's in, and leaving that can take several times as much, so the lowest doesn't show how mobile it is. Its hops were aimed at places between the film's atoms. Most leave its own site vacant, though an O may move in. Those by way of a second vacancy, which may be far lower, weren't searched. A hop's barrier is r²SCAN's highest saddle over the start, with no zero-point energy or correction for images. Where it has several, those within 0.1 eV of that one were tested too, and some lower ones, as where its prefactor is large. Its rate adds the waiting time over any of them that lengthens the wait by a quarter or more in some method. An untested one may still be the slowest. A rate is along that one way, and counts no time in any minimum but the start. A hop's end may fall further. A single hop may be undone, so these aren't the activation energies of diffusion. Climbing-image nudged elastic bands (NEBs) ran towards the likeliest neighbouring minima. A saddle was sought at each hump, and any that converged was relaxed down both sides, until saddles, or NEBs with no hump, joined the two ends, or a few rounds had run. The lowest hops found are given, with each sort of end in turn. Rates are from harmonic transition-state theory with quantum modes and no thermal expansion, times Skodje and Truhlar's tunnelling factor for a parabolic barrier. A prefactor is one saddle's rate divided by exp(−barrier/kT), so it includes the zero-point energy, which the barrier leaves out. Every method's rate has r²SCAN's prefactor, in which any other mode within 15 cm⁻¹ of zero counts as 15. The modes are the whole cell's, at the lower cutoff. Structures and charges are r²SCAN's. A way that was still unjoined after a few rounds of NEBs was dropped, unless those put it under every joined hop, in which case more were run. In, Ga and Zn count as bonded to O, F or N within 2.65, 2.35 and 2.5 Å, and to Cl within 0.35 more. Two anions are bonded within 2.1 Å, or 2.3 with Cl. A metal's count of O leaves out an added O₂. Its bond to O is broken or made if it passes that length by 0.15 Å on both sides.", "film's_making": "The film is modelled by 8 cubic, periodic and stoichiometric cells of 168 atoms, with no surface and no hydrogen of their own. A learned potential cooled each from a melt, at 10 K/ps from 1,900 to 700 K, at no pressure. r²SCAN relaxed the cells to zero pressure, though a cube keeps a shear stress of about 1 GPa, and aged them: it put a vacancy (neutral, and +2) or a proton at each O, or a hydride beside each metal atom, relaxed, undid that and relaxed again, and kept any form that was over 0.04 eV lower with no O–O or metal–metal bond. A wider search can still find lower ones. A sputtered or ALD film isn't made so, and its structure may differ.", "known_errors": "At 14 sites of seven such defects in two compositions, r²SCAN's search was repeated with about twice the starts and paths. Two, of F and Cl in an O's place, found lower starts and hadn't ended. Of the others' 14 lowest barriers, eight stayed within 0.05 eV, and six fell, by 3 to 23%, so a lower hop is often missed. Converged again in cells four times as large, in r²SCAN at the lower cutoff, 13 barriers moved by 0.06 eV (root mean square; 4% of their mean), and one of them by about 20%. Another, which moves 26 atoms, didn't converge there. At the same structures, 94 r²SCAN barriers, none of them O₂'s, differed in VASP by 0.05 eV (root mean square; 4% of their mean), and the oxide ion's by 9%. Against the RPA at the same structures, 131 barriers of F, Cl, N₂ and the oxide ion differed by 8% in r²SCAN, 4% in HSE06, 5% in DD-PBE0 and 14% in HISS (root mean squares, over their mean of 1.3 eV). These defects' prefactors weren't tested, and nor was the harmonic approximation.", "lab_check": "We know of no measured barrier or rate that is surely this defect's, so these values are unchecked.", "cell": {"atoms": "In28 Ga28 Zn14 O98", "side_Å": 12.92, "film's_density_g/cm³": 5.88}, "site": "cell 1, site 134 (In3Zn), an O that was chosen at random, apart from its cell's others", "charges": [{"charge": "+1", "start": {"it_is": "a fluoride ion", "its_anions": [{"atom": "F", "its_metals_(and_how_many_O_each_has)": "Zn at 2.02 Å (3 O), In at 2.17 Å (5 O), In at 2.47 Å (5 O), In at 2.56 Å (5 O)", "Bader_charge_e": -0.8}]}, "search": "18 relaxations at neighbouring places, 13 NEBs and 14 saddles, some of which may be the same", "hops": [{"hop": "F moves to another place", "its_move_Å": 3.05, "its_metals": {"kept": "none", "lost": "In3Zn", "gained": "In2Ga"}, "from_its_site_at_the_start_and_the_end_Å": [0.2, 3.1], "an_O_ends_within_1_Å_of_where_it_was": false, "saddles_on_the_way": 1, "film's_change": {"furthest_move": "F by 3.05 Å", "move_over_0.5_Å": "1 F and 1 O", "bonds_broken": "1 In–O"}, "saddle": {"its_unstable_mode_moves_most": "F", "its_anions": [{"atom": "F", "its_metals_(and_how_many_O_each_has)": "In at 2.25 Å (5 O), In at 2.57 Å (5 O)", "Bader_charge_e": -0.82}], "atoms_within_3.5_Å_of_the_moving_F_xyz": "F 0.00 0.00 0.00; In -1.91 -0.09 -1.20; Ga 1.09 -1.37 1.59; O 0.53 -2.44 0.17; O -0.63 1.26 -2.12; In 1.77 -1.46 -1.16; In -0.98 1.15 2.22; O 0.60 2.33 1.22; In -0.32 2.63 -0.56; O -2.21 1.55 0.34; O 0.83 0.10 2.69; O 2.66 -0.76 0.69; O -2.43 -1.96 -0.38; O -2.13 -0.68 2.33; Zn 2.63 2.24 0.28", "imaginary_wavenumber_cm⁻¹": 97}, "end": {"it_is": "a fluoride ion", "its_anions": [{"atom": "F", "its_metals_(and_how_many_O_each_has)": "Ga at 2.06 Å (4 O), In at 2.22 Å (6 O), In at 2.26 Å (4 O)", "Bader_charge_e": -0.8}]}, "end_over_the_start_eV": {"r²SCAN": 1.17, "HSE06": 1.28, "DD-PBE0": 1.32, "HISS": 1.51, "HSE06, relaxed": 1.29}, "barrier_eV": {"r²SCAN": 1.35, "HSE06": 1.48, "DD-PBE0": 1.53, "HISS": 1.73, "HSE06, relaxed": 1.49}, "barrier's_range_across_methods": {"eV": 0.38, "percent_of_their_mean": 25}, "zero-point_change_eV": -0.06, "rates": {"100 °C": {"prefactor_THz": 41.0, "log10_of_the_rate_per_second": {"r²SCAN": -4.6, "HSE06": -6.3, "DD-PBE0": -7.0, "HISS": -9.7, "HSE06, relaxed": -6.5}, "range_in_decades": 5.1}, "250 °C": {"prefactor_THz": 32.0, "log10_of_the_rate_per_second": {"r²SCAN": 0.5, "HSE06": -0.7, "DD-PBE0": -1.2, "HISS": -3.1, "HSE06, relaxed": -0.8}, "range_in_decades": 3.6}, "400 °C": {"prefactor_THz": 29.0, "log10_of_the_rate_per_second": {"r²SCAN": 3.4, "HSE06": 2.4, "DD-PBE0": 2.0, "HISS": 0.5, "HSE06, relaxed": 2.3}, "range_in_decades": 2.8}}}], "barriers_of_the_other_hops_that_were_found,_in_r²SCAN_at_the_lower_cutoff_eV": [1.91, 1.96, 2.04, 2.23, 2.26, 2.33, 2.45, 3.12], "notes": ["r²SCAN's search also met a minimum 0.38 eV under the start, with the defect 3.1 Å away and 3 of the atoms moved by over 0.5 Å."]}], "note_on_the_runs": "A run of rough relaxations has up to four, with the time of all and the steps of the longest.", "run_times": ["rough r²SCAN relaxations of a search, in our DFT code, 5 runs (168 atoms): 387 to 1,003 s each on 4 vCPUs (AMD EPYC, Intel Xeon).", "rough r²SCAN bands, with their saddles and descents, in our DFT code, 13 runs (168 atoms): 588 to 10,316 s each on 4 vCPUs (AMD EPYC, Intel Xeon).", "r²SCAN saddle search and single point, in our DFT code (168 atoms): 465 s on 8 vCPUs (Intel Xeon).", "single points in HSE06, DD-PBE0, HISS, with the search for lower states, in our DFT code, 2 runs (168 atoms): 984 to 998 s each on 16 vCPUs (Intel Xeon).", "HSE06 saddle search and single point, in our DFT code (168 atoms): 910 s on 16 vCPUs (AMD EPYC).", "r²SCAN relaxation and single point, in our DFT code (168 atoms): 163 s on 8 vCPUs (AMD EPYC).", "HSE06 relaxation and single point, in our DFT code (168 atoms): 25 s on one H100.", "the whole cell's rough r²SCAN force constants, by finite differences, in our DFT code (168 atoms): 13,456 s on 4 vCPUs (AMD EPYC).", "the whole cell's rough r²SCAN force constants, by finite differences, in our DFT code (168 atoms): 214 s on one H100."]}